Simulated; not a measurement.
{"reaction": "Ru(cyclo[CHCHCHCHN])(EtCp) + SiH(NH2)3 → RuH(EtCp) + Si(NH2)3(cyclo[NCHCHCHCH])", "site": "SiH(NH2)3 stands for a hydride on nitride. The surface is silicon nitride.", "what": "Exchange. It breaks Ru–N and Si–H, and makes Ru–H and Si–N.", "abbreviations": {"EtCp": "ethylcyclopentadienyl, C7H9"}, "about": "In area-selective deposition, unwanted growth often starts at a few sites or flaws of the surface that should stay bare. This is one first reaction at such a site, of a precursor, a fragment of one, an inhibitor, a co-reactant or a by-product. The second reactant is a small molecule that stands for one site of a surface, and its other groups only cap the bonds that would go on into the solid. It's free in the gas, so it lacks the solid's stiffness, crowding and neighbouring sites, and a cap that bends round and binds can set a value or a trend. Each molecule is taken as a monomer, though some dimerise, as many of Al's do. The entropies and rates are those of two free molecules, so they don't give a chance of sticking to a surface. The reaction was listed by rule, so the same pair may react faster in another way, and its molecules may never have been made. A complex may be held by a cap, and needn't be the lowest. Formulas show which atoms were joined at the start, and no multiple bonds.", "method": {"program": "PySCF 2.15.1, in Gaussian basis sets with density fitting. Elements beyond Kr have scalar-relativistic core potentials, and lighter ones no relativity.", "search": "The learned potential OrbMol-v2 searched each molecule's shapes, conformers and spins. It sought the path from random guesses with the bonds half made, and by drawing the free molecules together, and followed each saddle down on both sides. Isomers of one complex are taken to interconvert freely.", "structures": "The lowest few forms of each molecule and the lowest path's saddles were relaxed in ωB97X-D3(BJ), in def2-TZVP with def2-SVP on C and H. So were that path's intermediates, and the reactants' complex and the deepest one where the potential binds them by over 34 kJ/mol, in one whole spin. That functional also gave the harmonic vibrations (by finite differences), the dipoles, the Mayer bond orders and the Hirshfeld charges, whose free atoms are spherical, spin-restricted Hartree–Fock ones.", "energies": "Single points on those structures in def2-TZVPD, with no counterpoise correction. ωB97M-V is the main method, and each molecule has the spin that is lowest in it. Open shells are unrestricted, and so is a singlet saddle, pair's complex or molecule with a partly filled d shell, where ωB97X-D3(BJ) finds that lower. Those states were tested for stability only in that functional, from which the others start. The d⁰ molecules of Cr, Ru and Os were tested too, unless a doubt says otherwise, but are taken as open shells only where all four functionals prefer that by 8 kJ/mol or more, since exact exchange favours it. Other singlet molecules are restricted and untested. r²SCAN has no exact exchange, and usually puts barriers too low. Spin–orbit coupling is left out, but for the levels of free O, OH and halogen atoms, which are from separate first-order PBE0 runs in our DFT code.", "thermal_terms": "Ideal gases at 1 bar, of rigid rotors with unscaled harmonic vibrations, each in one conformer. The entropy of modes under about 100 cm⁻¹ is damped by Grimme's formula. All the methods share these terms.", "rates": "Transition-state theory from the free reactants over each saddle, with Eckart's tunnelling. That is in series with their meeting, as hard spheres 5 Å across, and with the products' parting, by detailed balance with such a meeting (or for a single product, with its falling apart at kT/h). They're forward rates, in the limit of high pressure, with any complex in a steady state. An error of 10 kJ/mol changes one eightfold at 300 °C. The shared entropies' error can be tenfold too, and isn't in the spread."}, "known_errors": ["Against measurements on small molecules, ωB97M-V missed three of our five marks. Its reaction enthalpies are off by 7 kJ/mol on average (8%) in 27 cases with no transition metal, which passed, and by 20 (24%) in 14 with one, which missed. Its 16 rates of abstraction are off threefold on average, which passed. Its 12 other rates are off twentyfold, and their changes between like cases by 106%, which missed. The worst are its only two of transition metals: Ti(NMe2)4 with NH3 is ten million times too slow, for no known reason, and Fe(CO)4 with H2, which changes spin, 20,000 times too fast. Its 20 activation energies are off by 7 kJ/mol (42%), which missed. In that order CCSD(T), which lacks that Ti case, is off by 6%, 16%, elevenfold, eightfold and 21%. Four more cases have no calculated rate. Nearly all the rates are of silanes and germanes, and none is of Mo, W, Ru, Rh or Ir, nor of an exchange between centres, a silylation, an addition to an oxo or a transfer of O.", "In 47 random cases with a rate, most of them small, a separate search from other random starts gave one over ten times higher in 1 (2%), by 300,000 times, and over ten times lower in 2.", "DFT refines only the potential's lowest saddle for a stage, unless that fails. ", "No site's model was checked against a measurement on a surface. So a small difference between two sites may be chance."], "molecules": {"Ru(cyclo[CHCHCHCHN])(EtCp)": {"spin": "singlet", "reacting_bonds": ["Ru–N 2.18 Å, order 0.42"], "charges_e": ["Ru +0.31"], "dipole_D": 1.69, "symmetry_number": 1}, "SiH(NH2)3": {"spin": "singlet", "reacting_bonds": ["Si–H 1.49 Å, order 0.95"], "charges_e": ["Si +0.42"], "dipole_D": 1.11, "symmetry_number": 1}, "RuH(EtCp)": {"spin": "singlet", "reacting_bonds": ["Ru–H 1.66 Å, order 0.91"], "charges_e": ["Ru +0.29"], "dipole_D": 2.0, "symmetry_number": 1}, "Si(NH2)3(cyclo[NCHCHCHCH])": {"spin": "singlet", "reacting_bonds": ["Si–N 1.76 Å, order 0.95"], "charges_e": ["Si +0.50"], "dipole_D": 2.73, "symmetry_number": 1}}, "reaction_enthalpy_at_298_K_kJ_mol": {"ωB97M-V": 188.0, "PW6B95-D3(BJ)": 195.6, "PBE0-D3(BJ)": 188.8, "r²SCAN-D4": 186.4, "range": "9.2 kJ/mol, 5% of their mean size", "signs": "agree"}, "of_which_zero_point_kJ_mol": -5.5, "reaction_entropy_at_298_K_J_mol_K": 25.4, "ωB97M-V_reaction_free_energy_at_1_bar_kJ_mol": {"100 °C": 178.6, "200 °C": 176.2, "300 °C": 173.8, "400 °C": 171.3}, "paths": [{"whole_spin": "singlet", "tries": 100, "path": "The lowest found. A lower one may exist.", "stages": [{"saddle_between": "the reactants' complex and the products' complex, by descents on the potential, whose saddle is like this one", "imaginary_mode_cm-1": "79i", "enthalpy_over_the_free_reactants_at_298_K_kJ_mol": {"ωB97M-V": 53.6, "PW6B95-D3(BJ)": 58.2, "PBE0-D3(BJ)": 47.8, "r²SCAN-D4": 47.8, "range": "10.4 kJ/mol, 20% of their mean size", "signs": "agree"}, "of_which_zero_point_kJ_mol": 6.4, "entropy_at_298_K_J_mol_K": -197.8, "parting": ["Ru–N 2.20 Å, order 0.26", "Si–H 1.76 Å, order 0.49"], "forming": ["Ru–H 1.69 Å, order 0.44", "Si–N 1.93 Å, order 0.71"], "other_bonds_between_the_two": ["Ru–N 2.19 Å, order 0.39", "Ru–Si 2.48 Å, order 0.33"], "charge_on_the_first_reactants_atoms_e": -0.04, "structure_Å": "Ru 0.00 0.00 0.00; C -2.31 2.85 -0.93; H -2.49 2.74 -2.01; H -2.84 3.76 -0.60; H -1.23 2.99 -0.78; C -2.80 1.62 -0.16; H -2.73 1.80 0.93; H -3.88 1.46 -0.36; C -2.05 0.36 -0.48; C -1.32 0.07 -1.67; H -1.21 0.74 -2.53; C -0.77 -1.26 -1.56; H -0.18 -1.78 -2.31; C -1.17 -1.78 -0.29; H -0.87 -2.74 0.12; C -1.98 -0.80 0.38; H -2.46 -0.92 1.35; C 1.84 -2.40 2.75; H 1.72 -2.99 3.66; C 2.52 -2.79 1.55; H 3.03 -3.74 1.36; C 2.39 -1.76 0.66; H 2.75 -1.64 -0.36; N 1.66 -0.73 1.25; C 1.33 -1.15 2.54; H 0.76 -0.50 3.20; N 0.49 1.64 1.36; H 0.22 2.57 1.07; H 0.21 1.48 2.32; Si 2.08 1.10 0.79; H 1.42 0.53 -0.74; N 2.72 2.31 -0.27; H 2.39 2.41 -1.21; H 3.54 2.85 -0.07; N 3.35 1.13 1.96; H 3.50 0.38 2.61; H 4.10 1.80 1.95"}], "lowest_complexes_found": [{"what": "the products' complex", "enthalpy_over_the_free_reactants_at_298_K_kJ_mol": {"ωB97M-V": 22.4, "PW6B95-D3(BJ)": 35.0, "PBE0-D3(BJ)": 13.9, "r²SCAN-D4": 5.5, "range": "29.5 kJ/mol, 154% of their mean size", "signs": "agree"}, "entropy_at_298_K_J_mol_K": -194.6, "parting": ["Ru–N 3.05 Å, order 0.02", "Si–H 3.14 Å, order 0.02"], "forming": ["Ru–H 1.62 Å, order 0.83", "Si–N 1.74 Å, order 0.97"], "other_bonds_between_the_two": ["Ru–N 2.20 Å, order 0.38"], "charge_on_the_first_reactants_atoms_e": -0.19}]}], "rates": {"°C": [100, 200, 300, 400], "log10_rate_constant_cm3_per_molecule_and_s": {"ωB97M-V": [-34.6, -29.0, -25.4, -22.8], "PW6B95-D3(BJ)": [-35.7, -29.8, -26.0, -23.4], "PBE0-D3(BJ)": [-34.7, -29.1, -25.4, -22.8], "r²SCAN-D4": [-34.4, -28.8, -25.2, -22.7], "range": [1.3, 1.0, 0.8, 0.7]}, "ωB97M-V_log10_chance_per_collision": [-25.1, -19.5, -15.9, -13.4], "ωB97M-V_limited_at_300_°C_by": "the products' parting, so this is only a ceiling, and the need to line up can make the real rate far lower", "ωB97M-V_tunnelling_factor_at_the_highest_saddle": [1.0, 1.0, 1.0, 1.0]}, "doubts": ["Some of these results are doubtful; see the notes after them."], "notes_on_the_results": {"doubts": ["The highest saddle is also held by another of the model's groups (Ru–N 2.19 Å, order 0.39). Unless that is a neighbouring group of the site itself, a surface may not offer it, so the saddle may lie too low."]}, "run_times": ["search over shapes, conformers and spins, with the learned potential OrbMol-v2 (26 atoms): 200 s on 16 vCPUs (AMD EPYC).", "ωB97X-D3(BJ) relaxations and vibrations, and single points in four functionals, in PySCF, 3 runs (11 to 26 atoms): 147 to 8,035 s each on 8 vCPUs (AMD EPYC).", "search over shapes, conformers and spins, with the learned potential OrbMol-v2, 3 runs (11 to 19 atoms): 30 to 103 s each on 4 vCPUs (AMD EPYC).", "ωB97X-D3(BJ) relaxations and vibrations, and single points in four functionals, in PySCF (18 atoms): 2,517 s on 16 vCPUs (AMD EPYC).", "search for a reaction's path, with the learned potential OrbMol-v2 (37 atoms): 3,313 s on 16 vCPUs (AMD EPYC).", "ωB97X-D3(BJ) saddle search and vibrations, and single points in four functionals, in PySCF (37 atoms): 4,437 s on 32 vCPUs (AMD EPYC).", "ωB97X-D3(BJ) relaxation of a complex, its vibrations, and single points in four functionals, in PySCF (37 atoms): 5,717 s on 32 vCPUs (AMD EPYC)."]}